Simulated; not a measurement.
{"formula": "RhPdP", "space_group": "Pnma", "property": "plasma frequency and Fermi velocity", "method": {"name": "r²SCAN", "program": "The DFT code and BoltzTraP2 26.3.1", "known_error": "In our tests on 28 metals, its plasma frequencies missed the measured ones by 13% in the median and were mostly too high, most of all in the magnets Fe and FeSn, at 1.7 and 2.6 times the measured."}, "notes": ["BoltzTraP2 interpolated the bands from 10710 irreducible k-points. The sums over the Fermi surface are at 300 K, without spin–orbit coupling. The plasma frequency is Drude's, unscreened. All electrons are taken to have one mean free path λ, which isn't calculated. Correlations that make electrons heavier are left out."], "caution": "The crystal's structure or ground state is in some doubt; see the notes after the results.", "values": {"plasma_frequency_eV": 2.53, "rms_fermi_velocity_1e5_m_per_s": 4.28, "resistivity_times_mean_free_path_1e-16_ohm_m2": 34.9, "lowest_plasma_frequency_eV": 2.39, "highest_plasma_frequency_eV": 2.63, "resistivity_times_mean_free_path_along_best_axis_1e-16_ohm_m2": 30.8, "resistivity_times_mean_free_path_along_worst_axis_1e-16_ohm_m2": 42.7}, "structure": {"cell": {"a": 6.507, "b": 3.712, "c": 6.85}, "sites": [["Rh", "4c", 0.1383, 0.25, 0.0793], ["Pd", "4c", 0.0398, 0.25, 0.6529], ["P", "4c", 0.2745, 0.25, 0.3836]], "relaxed_in": "r²SCAN", "starting_structure": "a guess, made by putting other elements into another crystal's structure, and relaxing or resizing it with learned potentials"}, "ground_state": {"method": "r²SCAN", "program": "dft", "energy_above_hull_meV_per_atom": 0, "magnetic_order": "none"}, "notes_on_the_results": {"notes": ["The plasma frequency is 2.63 eV along b, 2.58 along c and 2.39 along a, with a root mean square of 2.53. On their own k-mesh, these sums have 0.18 states per eV and atom at the Fermi level.", "The resistivity times λ is 30.8 × 10⁻¹⁶ Ω m² along b, 33.3 along c and 42.7 along a, with a harmonic mean of 34.9.", "The remaining notes are on the crystal's structure and ground state.", "Learned potentials relaxed some other structures of this formula and put them higher, and DFT didn't calculate them, so one may still be lower."]}, "run_times": {"this_property": ["r²SCAN single point with band energies, 24 runs (12 atoms, 270 k-points): from 9 s (bands at 90 k-points) to 30 s (bands at 1,071 k-points) on 16 vCPUs (AMD EPYC), summing to 7.7 min.", "BoltzTraP2, band interpolation and Boltzmann transport, 4 runs (12 atoms, 6 bands): from 3 s (224 irreducible k-points) to 13 s (1,440 irreducible k-points) on 4 vCPUs (AMD EPYC), summing to 25 s.", "BoltzTraP2, band interpolation and Boltzmann transport, 2 runs (12 atoms, 6 bands): 47 s (3,780 irreducible k-points) and 7.6 min (10,710 irreducible k-points) on 32 vCPUs (AMD EPYC).", "Together these used 6.5 vCPU-hours."]}}